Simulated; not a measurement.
{"material": "Pm-3m NiAl(110) on Fm-3m PbSe(110)", "family": "metals on semiconductors and insulators", "design": {"substrate": "PbSe", "film": "NiAl", "fit": 1}, "method": "One abrupt interface between two stoichiometric slabs in vacuum, at 0 K, with the film strained to the substrate. Indices are on the axes of each space group's standard setting. Each crystal was relaxed beforehand in r²SCAN+rVV10 in VASP. The learned potential PET-MAD ranked its faces and endings, and with D3 chose the arrangement, and but for magnetic metals and some other magnets set the film's thinning and inner displacements and each slab's far face, which DFT holds as they are. r²SCAN+rVV10 in our DFT code (PAW, 480 eV, dipole correction) relaxed up to 6 Å on each side of the interface, and the same atoms of each slab alone, for up to three pairs of endings. The values are those of the pair with the highest work of separation less the cost of its two cuts, which is the potential's less what the bare slabs gain in DFT. Band edges are those of the unstrained bulk crystals in HSE06, plus any spin–orbit shift, lined up by the atoms' potentials in each slab's middle, and followed to the interface along any field there. The spin–orbit shifts of PbSe are HSE06's own, on that build. They're how far the whole zone's edges move, against the mean potential, when the coupling is turned on.", "check_against_measurements": {"summary": "The barriers were compared with published measurements on 249 pairs, whatever face was measured and with a pair's two barriers related by its measured gap, and were 0.45 eV off for electrons and 0.53 for holes (root mean square), with the largest misses on wide gaps. Their differences between two substrates under one metal beat predicting none, though for electrons only narrowly without the gaps of over 5 eV, but those between two metals on one substrate didn't: they were 0.44 eV off against 0.38, though 70% of those measured at 0.2 eV or more had the right sign. The works were compared with those of 62 pairs, mostly from liquid drops on ceramics or glass and then raised by 28% (the median by which the solid metals' calculated surface energies exceed their liquids' measured surface tensions), and were 0.76 J/m² too high on average, most of all on nitrides, SiC and diamond, and their differences were worse than predicting none (1.04 against 0.54 J/m²). The dipole is unchecked. Where two metals' barriers were calculated to differ by 0.65 eV or more, the measured difference was typically a third of that, so a ranking of metals is the calculation's, and may not hold in real contacts. The 25 electron barriers that were calculated at 0.6 eV or less, with 1.5 eV or more for holes, were 0.5 eV too low on average. About a fifth of the library was added after this comparison: most of its magnets, ordered alloys and semimetals, every crystal of over 24 atoms, and those with Pr, Nd or a noble gas. Eleven electron barriers with those metals, seven of them Cr's, were then 0.77 eV off, or 0.43 without Cr on BN, which was 2.2 eV too low. Three more were stopped unfinished.", "properties": {"electron barrier": {"bar": "missed, with an error in a change of substrate of 0.63 eV, against a bar of 0.40 and 1.31 for predicting no change", "least_change_taken_as_resolved": "0.65 eV"}, "hole barrier": {"bar": "missed, with an error in a change of substrate of 0.80 eV, against a bar of 0.40 and 1.71 for predicting no change", "least_change_taken_as_resolved": "0.8 eV"}}, "failed": {"a barrier's change between two metals on one substrate": "an error of 0.44 eV, against a bar of 0.40 and 0.38 for predicting no change", "work of separation": "an error in a change of 1.04 J/m², against a bar of 0.45 and 0.54 for predicting no change"}}, "known_limit": "Against measurements of liquid metals on crystals with a gap, this method's works of separation did worse than predicting no change. They are those of ideal, clean faces, and can be many times the measured ones, above all on diamond, SiC and nitrides. Our DFT code often warns that a k-mesh, which is shifted off Γ, lacks the crystal's symmetry. For 107 bulk crystals with that warning, the HSE06 gaps were within 0.1 eV of VASP's. Its effect on the slabs is untested.", "warnings": ["Nothing tests how far the two crystals would react in time, or whether this interface could be grown. Other faces, endings or oxygen contents can give very different values."], "caution": "Some of these results are doubtful; see the notes after them.", "substrate": {"formula": "PbSe", "space_group": "Fm-3m", "lattice_lengths_A": [6.145, 6.145, 6.145], "face": "(110)", "cells_in_the_ending": 1, "outer_planes_before_relaxing": "PbSe, PbSe at 2.2 Å", "on_the_relaxed_bare_face": "each element's outermost atom lies at a depth of 0.0 Å for Se and 0.1 Å for Pb", "hse06_gap_eV": 0.15, "r2scan_rvv10_gap_without_spin_orbit_coupling_eV": 0.57, "spin_orbit_coupling_included": true, "bare_ionisation_energy_eV": 4.68, "bare_electron_affinity_eV": 4.53}, "film": {"formula": "NiAl", "space_group": "Pm-3m", "lattice_lengths_A": [2.857, 2.857, 2.857], "face": "(110)", "cells_in_the_ending": 1, "outer_planes_before_relaxing": "NiAl, NiAl at 2.0 Å", "on_the_relaxed_bare_face": "each element's outermost atom lies at a depth of 0.0 Å for Al and 0.2 Å for Ni", "note": "The lattice lengths are the unstrained crystal's, and the bare levels the strained film's.", "bare_work_function_eV": 4.91}, "fit": "9 cells of NiAl(110) on 4 of PbSe(110), with [2-21] along [1-10], in 106.8 Å² and 196 atoms; the film is strained by +1.4% and +1.4% in the plane and −0.5% along its normal", "values": {"electron_barrier_eV": null, "hole_barrier_eV": null, "work_of_separation_J_per_m2": 1.05, "shortest_distance_across_A": 2.43, "interface_dipole_eV": null}, "standard_errors": {"electron_barrier_eV": null, "hole_barrier_eV": null, "interface_dipole_eV": null}, "definitions": {"electron_barrier_eV": "The substrate's conduction edge less the Fermi level.", "hole_barrier_eV": "The Fermi level less the substrate's valence edge.", "work_of_separation_J_per_m2": "The energy to part the interface into two relaxed slabs, with the film still strained.", "shortest_distance_across_A": "The shortest distance between an atom of the substrate and one of the film.", "interface_dipole_eV": "How far joining raises the film's levels against the substrate's, from where a common vacuum level puts them.", "standard_errors": "Rough allowances for tied endings, a field in a slab, charge in r²SCAN's bands or a semimetal's gap on the k-mesh. They aren't statistical, and leave out the method's own error."}, "search": ["the learned potential PET-MAD, with D3's dispersion, relaxed 32 placings, and has a work of separation of 1.07 J/m² for this one", "PbSe ends, before relaxing and in one cell of its face, in PbSe, PbSe at 2.2 Å", "NiAl ends, before relaxing and in one cell of its face, in NiAl, NiAl at 2.0 Å"], "other_endings": [], "bonding": "shortest distance across 2.43 Å (Al–Se, the film's atom first); contacts within 1.17 times their covalent radii and 0.7 Å of both atoms' shortest: Al–Se 3.7 per nm² at 2.43–2.70 Å, Ni–Se 5.6 per nm² at 2.44–2.56 Å, Ni–Pb 4.7 per nm² at 2.65–2.86 Å, Al–Pb 2.8 per nm² at 2.84–3.06 Å", "structure": {"cell_A": [[8.69, 0.0, 0.0], [0.0, 12.29, 0.0], [0.0, 0.0, 48.0]], "symbols": "Pb Se Pb Se Pb Se Pb Se Pb Se Pb Se Pb Se Pb Se Pb Se Pb Se Pb Se Pb Se Pb Se Pb Se Pb Se Pb Se Pb Se Pb Se Pb Se Pb Se Pb Se Pb Se Pb Se Pb Se Pb Se Pb Se Pb Se Pb Se Pb Se Pb Se Pb Se Pb Se Pb Se Pb Se Pb Se Pb Se Pb Se Pb Se Pb Se Pb Se Pb Se Pb Se Pb Se Pb Se Ni Al Ni Al Ni Al Ni Al Ni Al Ni Al Ni Al Ni Al Ni Al Ni Al Ni Al Ni Al Ni Al Ni Al Ni Al Ni Al Ni Al Ni Al Ni Al Ni Al Ni Al Ni Al Ni Al Ni Al Ni Al Ni Al Ni Al Ni Al Ni Al Ni Al Ni Al Ni Al Ni Al Ni Al Ni Al Ni Al Ni Al Ni Al Ni Al Ni Al Ni Al Ni Al Ni Al Ni Al Ni Al Ni Al Ni Al Ni Al Ni Al Ni Al Ni Al Ni Al Ni Al Ni Al", "substrate_atoms": 88, "positions_from_the_learned_potential_A": [[0.0, 0.2, 6.92], [8.69, 2.99, 6.88], [2.17, 3.08, 8.82], [2.17, 12.28, 8.85], [0.0, 0.03, 11.23], [0.0, 3.04, 11.23], [2.17, 3.07, 13.32], [2.17, 0.0, 13.32], [0.0, 0.0, 15.49], [0.0, 3.07, 15.49], [2.17, 3.07, 17.66], [2.17, 0.0, 17.66], [0.0, 0.0, 19.83], [0.0, 3.07, 19.83], [2.17, 3.07, 22.01], [2.17, 0.0, 22.01], [0.11, 12.25, 24.23], [8.61, 3.07, 24.29], [2.12, 3.14, 26.41], [2.33, 12.22, 26.28], [0.84, 0.28, 28.78], [7.64, 3.27, 29.24], [0.0, 6.34, 6.92], [8.69, 9.13, 6.88], [2.17, 9.23, 8.82], [2.17, 6.14, 8.85], [0.0, 6.17, 11.23], [0.0, 9.18, 11.23], [2.17, 9.22, 13.32], [2.17, 6.14, 13.32], [0.0, 6.14, 15.49], [0.0, 9.22, 15.49], [2.17, 9.22, 17.66], [2.17, 6.14, 17.66], [0.0, 6.14, 19.83], [0.0, 9.22, 19.83], [2.17, 9.22, 22.01], [2.17, 6.14, 22.01], [8.62, 6.17, 24.23], [0.03, 9.2, 24.18], [2.21, 9.27, 26.42], [2.11, 6.1, 26.29], [8.44, 6.21, 28.64], [0.06, 9.3, 29.13], [4.35, 0.2, 6.92], [4.34, 2.99, 6.88], [6.52, 3.08, 8.82], [6.52, 12.28, 8.85], [4.35, 0.03, 11.23], [4.35, 3.04, 11.23], [6.52, 3.07, 13.32], [6.52, 0.0, 13.32], [4.35, 0.0, 15.49], [4.35, 3.07, 15.49], [6.52, 3.07, 17.66], [6.52, 0.0, 17.66], [4.35, 0.0, 19.83], [4.35, 3.07, 19.83], [6.52, 3.07, 22.01], [6.52, 0.0, 22.01], [4.47, 12.25, 24.27], [4.22, 3.04, 24.37], [6.44, 3.1, 26.33], [6.69, 12.25, 26.29], [4.92, 12.22, 28.62], [3.95, 3.16, 28.95], [4.35, 6.34, 6.92], [4.34, 9.13, 6.88], [6.52, 9.23, 8.82], [6.52, 6.14, 8.85], [4.35, 6.17, 11.23], [4.35, 9.18, 11.23], [6.52, 9.22, 13.32], [6.52, 6.14, 13.32], [4.35, 6.14, 15.49], [4.35, 9.22, 15.49], [6.52, 9.22, 17.66], [6.52, 6.14, 17.66], [4.35, 6.14, 19.83], [4.35, 9.22, 19.83], [6.52, 9.22, 22.01], [6.52, 6.14, 22.01], [4.3, 6.15, 24.25], [4.38, 9.19, 24.39], [6.55, 9.23, 26.46], [6.41, 6.1, 26.3], [4.1, 6.26, 28.57], [4.38, 9.26, 28.55], [3.8, 0.17, 40.99], [2.35, 2.22, 41.12], [1.87, 0.85, 39.04], [4.28, 1.54, 39.08], [3.79, 0.17, 37.08], [2.34, 2.22, 37.07], [1.86, 0.86, 35.07], [4.28, 1.55, 35.08], [3.77, 0.17, 33.13], [2.37, 2.23, 33.09], [1.85, 0.81, 31.17], [4.24, 1.55, 31.12], [4.76, 2.9, 40.99], [3.31, 4.95, 41.12], [2.83, 3.58, 39.04], [5.24, 4.27, 39.08], [4.76, 2.9, 37.08], [3.31, 4.95, 37.07], [2.83, 3.59, 35.08], [5.25, 4.28, 35.08], [4.79, 2.93, 33.05], [3.32, 4.95, 33.09], [2.82, 3.6, 31.1], [5.24, 4.29, 31.05], [8.62, 1.54, 40.99], [7.18, 3.59, 41.12], [6.69, 2.22, 39.04], [0.42, 2.9, 39.08], [8.62, 1.54, 37.08], [7.17, 3.59, 37.07], [6.7, 2.23, 35.08], [0.42, 2.92, 35.08], [8.63, 1.57, 33.11], [7.2, 3.6, 33.07], [6.67, 2.18, 31.18], [0.51, 2.85, 31.06], [5.73, 5.63, 40.99], [4.28, 7.68, 41.12], [3.8, 6.32, 39.04], [6.21, 7.0, 39.08], [5.72, 5.64, 37.08], [4.28, 7.68, 37.07], [3.8, 6.32, 35.08], [6.21, 7.01, 35.06], [5.74, 5.64, 33.09], [4.29, 7.72, 33.07], [3.8, 6.35, 31.18], [6.2, 6.98, 31.07], [0.9, 4.27, 40.99], [8.14, 6.32, 41.12], [7.66, 4.95, 39.04], [1.38, 5.63, 39.08], [0.89, 4.27, 37.08], [8.14, 6.32, 37.07], [7.65, 4.97, 35.07], [1.38, 5.63, 35.07], [0.91, 4.26, 33.02], [8.15, 6.32, 33.04], [7.65, 4.98, 31.05], [1.45, 5.67, 31.09], [6.69, 8.36, 40.99], [5.24, 10.41, 41.12], [4.76, 9.05, 39.04], [7.17, 9.73, 39.08], [6.69, 8.37, 37.08], [5.24, 10.41, 37.07], [4.75, 9.05, 35.07], [7.16, 9.71, 35.08], [6.69, 8.39, 33.0], [5.2, 10.39, 33.06], [4.73, 9.06, 31.0], [7.1, 9.8, 31.0], [1.87, 7.0, 40.99], [0.42, 9.05, 41.12], [8.62, 7.68, 39.04], [2.35, 8.36, 39.08], [1.86, 7.0, 37.08], [0.41, 9.05, 37.07], [8.63, 7.67, 35.07], [2.34, 8.37, 35.08], [1.86, 7.02, 33.11], [0.39, 9.05, 33.05], [8.61, 7.66, 31.05], [2.34, 8.34, 31.09], [7.66, 11.1, 40.99], [6.21, 0.85, 41.12], [5.73, 11.78, 39.04], [8.14, 0.17, 39.08], [7.65, 11.1, 37.08], [6.21, 0.86, 37.07], [5.71, 11.77, 35.08], [8.13, 0.17, 35.08], [7.62, 11.04, 33.1], [6.19, 0.86, 33.13], [5.69, 11.81, 31.16], [8.06, 0.16, 31.23], [2.83, 9.73, 40.99], [1.38, 11.78, 41.12], [0.9, 10.41, 39.04], [3.31, 11.1, 39.08], [2.83, 9.73, 37.08], [1.38, 11.78, 37.07], [0.87, 10.4, 35.08], [3.29, 11.08, 35.08], [2.8, 9.72, 33.06], [1.35, 11.76, 33.11], [0.93, 10.47, 31.09], [3.28, 11.12, 31.11]], "relaxed_positions_A": [[0.0, 0.2, 6.92], [8.69, 2.99, 6.88], [2.17, 3.08, 8.82], [2.17, 12.28, 8.85], [0.0, 0.03, 11.23], [0.0, 3.04, 11.23], [2.17, 3.07, 13.32], [2.17, 0.0, 13.32], [0.0, 0.0, 15.49], [0.0, 3.07, 15.49], [2.17, 3.07, 17.66], [2.17, 0.0, 17.66], [0.0, 0.0, 19.83], [0.0, 3.07, 19.83], [2.17, 3.07, 22.01], [2.17, 0.0, 22.01], [0.11, 12.26, 24.23], [8.62, 3.06, 24.29], [2.12, 3.14, 26.42], [2.34, 12.22, 26.32], [0.7, 0.25, 28.73], [7.74, 3.28, 29.16], [0.0, 6.34, 6.92], [8.69, 9.13, 6.88], [2.17, 9.23, 8.82], [2.17, 6.14, 8.85], [0.0, 6.17, 11.23], [0.0, 9.18, 11.23], [2.17, 9.22, 13.32], [2.17, 6.14, 13.32], [0.0, 6.14, 15.49], [0.0, 9.22, 15.49], [2.17, 9.22, 17.66], [2.17, 6.14, 17.66], [0.0, 6.14, 19.83], [0.0, 9.22, 19.83], [2.17, 9.22, 22.01], [2.17, 6.14, 22.01], [8.63, 6.17, 24.23], [0.01, 9.21, 24.18], [2.2, 9.26, 26.42], [2.13, 6.1, 26.29], [8.48, 6.22, 28.62], [0.05, 9.35, 29.08], [4.35, 0.2, 6.92], [4.34, 2.99, 6.88], [6.52, 3.08, 8.82], [6.52, 12.28, 8.85], [4.35, 0.03, 11.23], [4.35, 3.04, 11.23], [6.52, 3.07, 13.32], [6.52, 0.0, 13.32], [4.35, 0.0, 15.49], [4.35, 3.07, 15.49], [6.52, 3.07, 17.66], [6.52, 0.0, 17.66], [4.35, 0.0, 19.83], [4.35, 3.07, 19.83], [6.52, 3.07, 22.01], [6.52, 0.0, 22.01], [4.47, 12.26, 24.26], [4.2, 3.05, 24.36], [6.43, 3.09, 26.33], [6.69, 12.26, 26.29], [4.86, 12.23, 28.56], [4.03, 3.16, 28.93], [4.35, 6.34, 6.92], [4.34, 9.13, 6.88], [6.52, 9.23, 8.82], [6.52, 6.14, 8.85], [4.35, 6.17, 11.23], [4.35, 9.18, 11.23], [6.52, 9.22, 13.32], [6.52, 6.14, 13.32], [4.35, 6.14, 15.49], [4.35, 9.22, 15.49], [6.52, 9.22, 17.66], [6.52, 6.14, 17.66], [4.35, 6.14, 19.83], [4.35, 9.22, 19.83], [6.52, 9.22, 22.01], [6.52, 6.14, 22.01], [4.3, 6.16, 24.24], [4.38, 9.2, 24.37], [6.56, 9.23, 26.45], [6.41, 6.11, 26.31], [4.14, 6.28, 28.54], [4.36, 9.26, 28.54], [3.79, 0.18, 40.98], [2.34, 2.23, 41.11], [1.86, 0.86, 39.03], [4.27, 1.54, 39.08], [3.79, 0.18, 37.07], [2.34, 2.23, 37.06], [1.84, 0.88, 35.06], [4.27, 1.55, 35.06], [3.77, 0.17, 33.08], [2.38, 2.24, 33.05], [1.84, 0.79, 31.15], [4.25, 1.55, 31.09], [4.76, 2.91, 40.98], [3.31, 4.96, 41.11], [2.83, 3.59, 39.03], [5.24, 4.27, 39.08], [4.75, 2.91, 37.07], [3.31, 4.96, 37.06], [2.83, 3.6, 35.07], [5.24, 4.29, 35.06], [4.79, 2.94, 33.02], [3.32, 4.96, 33.07], [2.85, 3.62, 31.08], [5.25, 4.29, 31.02], [8.62, 1.54, 40.98], [7.17, 3.59, 41.11], [6.69, 2.22, 39.03], [0.41, 2.91, 39.08], [8.61, 1.54, 37.07], [7.17, 3.59, 37.06], [6.68, 2.25, 35.07], [0.41, 2.93, 35.07], [8.65, 1.58, 33.07], [7.2, 3.61, 33.06], [6.71, 2.21, 31.16], [0.54, 2.85, 31.04], [5.72, 5.64, 40.98], [4.27, 7.69, 41.11], [3.79, 6.32, 39.03], [6.2, 7.0, 39.08], [5.72, 5.64, 37.07], [4.27, 7.69, 37.06], [3.8, 6.33, 35.07], [6.21, 7.02, 35.04], [5.74, 5.65, 33.04], [4.28, 7.72, 33.05], [3.8, 6.35, 31.16], [6.21, 6.98, 31.03], [0.89, 4.27, 40.98], [8.14, 6.32, 41.11], [7.65, 4.96, 39.03], [1.38, 5.64, 39.08], [0.89, 4.28, 37.07], [8.13, 6.32, 37.06], [7.65, 4.97, 35.08], [1.38, 5.63, 35.05], [0.92, 4.27, 33.0], [8.14, 6.32, 33.02], [7.63, 4.94, 31.03], [1.44, 5.67, 31.08], [6.69, 8.37, 40.98], [5.24, 10.42, 41.11], [4.76, 9.05, 39.03], [7.17, 9.74, 39.08], [6.68, 8.37, 37.07], [5.24, 10.42, 37.06], [4.74, 9.05, 35.06], [7.15, 9.71, 35.07], [6.68, 8.38, 32.98], [5.2, 10.4, 33.03], [4.71, 9.07, 30.96], [7.09, 9.79, 30.98], [1.86, 7.0, 40.98], [0.41, 9.05, 41.11], [8.62, 7.69, 39.03], [2.34, 8.37, 39.08], [1.85, 7.01, 37.07], [0.41, 9.05, 37.06], [8.64, 7.67, 35.07], [2.34, 8.38, 35.06], [1.85, 7.02, 33.09], [0.39, 9.05, 33.06], [8.62, 7.71, 31.05], [2.34, 8.33, 31.06], [7.65, 11.1, 40.98], [6.21, 0.86, 41.11], [5.72, 11.78, 39.03], [8.14, 0.18, 39.08], [7.65, 11.1, 37.07], [6.2, 0.86, 37.06], [5.69, 11.77, 35.06], [8.12, 0.18, 35.06], [7.6, 11.04, 33.08], [6.19, 0.88, 33.1], [5.68, 11.82, 31.15], [8.05, 0.16, 31.22], [2.83, 9.74, 40.98], [1.38, 11.78, 41.11], [0.89, 10.42, 39.03], [3.31, 11.1, 39.08], [2.82, 9.74, 37.07], [1.37, 11.79, 37.06], [0.85, 10.41, 35.08], [3.28, 11.09, 35.06], [2.8, 9.73, 33.01], [1.34, 11.76, 33.09], [0.92, 10.43, 31.09], [3.27, 11.13, 31.06]], "largest_force_eV_per_A": 0.022}, "notes_on_the_results": {"warnings": ["Spin–orbit coupling may close or invert PbSe's gap, so its edges may be out by a few tenths of an eV.", "The Fermi level has reached r²SCAN's own conduction band, whose carriers hold it back, so the barriers are less sure. The edges are read just behind the relaxed atoms.", "The comparison with measurements had no search of the whole zone, and took every spin–orbit shift from r²SCAN, so it doesn't test how the edges of PbSe are found here."], "why_null": "Values of electron_barrier_eV, hole_barrier_eV and interface_dipole_eV that aren't known to be sound are left out."}, "run_times": ["structure search with the learned potential PET-MAD and D3 (196 atoms): 222 s on 16 vCPUs (Intel Xeon).", "r²SCAN+rVV10 potentials and edges of a bulk crystal in our DFT code (2 atoms): 4 s on 16 vCPUs (AMD EPYC).", "HSE06 band edges of a bulk crystal in our DFT code (2 atoms): 6 s on 16 vCPUs (AMD EPYC).", "r²SCAN+rVV10 relaxation of a slab in our DFT code, 3 runs (88 to 196 atoms): 89 to 718 s each on 16 vCPUs (AMD EPYC, Intel Xeon).", "r²SCAN+rVV10 single point of a slab in our DFT code (196 atoms): 463 s on 60 vCPUs (Intel Xeon).", "r²SCAN+rVV10 single point of a slab in our DFT code, 2 runs (88 to 108 atoms): 235 to 310 s each on 16 vCPUs (Intel Xeon).", "HSE06 band edges of PbSe, at listed points and over the zone, in our DFT code (2 atoms): 9 s on 16 vCPUs (Intel Xeon).", "HSE06 band edges of PbSe over the zone, without and with spin–orbit coupling, each started from r²SCAN, in our DFT code (2 atoms): 41 s on 16 vCPUs (Intel Xeon)."]}